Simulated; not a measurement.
{"formula": "CaPdPtAl2", "space_group": "P4/nmm", "property": "plasma frequency and Fermi velocity", "method": {"name": "r²SCAN", "program": "The DFT code and BoltzTraP2 26.3.1", "known_error": "In our tests on 28 metals, its plasma frequencies missed the measured ones by 13% in the median and were mostly too high, most of all in the magnets Fe and FeSn, at 1.7 and 2.6 times the measured."}, "notes": ["BoltzTraP2 interpolated the bands from 276 irreducible k-points. The sums over the Fermi surface are at 300 K, without spin–orbit coupling. The plasma frequency is Drude's, unscreened. All electrons are taken to have one mean free path λ, which isn't calculated. Correlations that make electrons heavier are left out."], "structure": {"origin_choice": 2, "cell": {"a": 4.303, "c": 10.117}, "sites": [["Ca", "2c", 0.25, 0.25, 0.2477], ["Pd", "2a", 0.75, 0.25, 0], ["Pt", "2c", 0.25, 0.25, 0.6325], ["Al", "2b", 0.75, 0.25, 0.5], ["Al", "2c", 0.25, 0.25, 0.8759]], "relaxed_in": "r²SCAN", "starting_structure": "a guess, made by putting other elements into a known structure and scaling its cell"}, "values": {"plasma_frequency_eV": 4.85, "rms_fermi_velocity_1e5_m_per_s": 6.12, "resistivity_times_mean_free_path_1e-16_ohm_m2": 13.7, "lowest_plasma_frequency_eV": 4.01, "highest_plasma_frequency_eV": 5.21, "resistivity_times_mean_free_path_along_best_axis_1e-16_ohm_m2": 11.6, "resistivity_times_mean_free_path_along_worst_axis_1e-16_ohm_m2": 21.8}, "ground_state": {"method": "r²SCAN", "program": "dft", "energy_above_hull_meV_per_atom": 2, "magnetic_order": "none"}, "notes_on_the_results": {"notes": ["The plasma frequency is 5.21 eV in the ab plane and 4.01 along c, with a root mean square of 4.85. On their own k-mesh, these sums have 0.45 states per eV and atom at the Fermi level.", "The resistivity times λ is 11.6 × 10⁻¹⁶ Ω m² in the ab plane and 21.8 along c, with a harmonic mean of 13.7."]}, "run_times": {"this_property": ["r²SCAN single point with band energies (10 atoms, 256 k-points, bands at 50 k-points): 20 s on 4 vCPUs (AMD EPYC).", "r²SCAN single point with band energies, 4 runs (10 atoms, 256 k-points): from 8 s (bands at 126 k-points) to 14 s (bands at 276 k-points) on 16 vCPUs (AMD EPYC), summing to 45 s.", "BoltzTraP2, band interpolation and Boltzmann transport, 3 runs (10 atoms, 10 bands): from 7 s (276 irreducible k-points) to 11 s (50 irreducible k-points) on 4 vCPUs (AMD EPYC), summing to 28 s.", "Together these used 15 vCPU-minutes."]}}